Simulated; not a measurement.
{"formula": "TlPbPSe4", "space_group": "Pna2_1", "property": "effective masses", "method": {"name": "r²SCAN+rVV10 without spin–orbit coupling or phonons, as the bare bands' conductivity masses, averaged over each edge's carriers at 300 K", "program": "The DFT code and BoltzTraP2 26.3.1", "known_error": "In our tests against HSE06 with spin–orbit coupling, r²SCAN's mean masses were 8% off for the electrons of 12 semiconductors and 13% off for the holes of nine, which were mostly too light."}, "notes": ["A carrier's mass is the harmonic mean over directions.", "The distance to the next band is the least at one k-point, among the states within 0.1 eV of the edge.", "Spin–orbit coupling on its heavy atoms can change the masses markedly.", "Coordinates of k are in the reciprocal axes of the conventional cell.", "The remaining notes are on the crystal's structure and ground state.", "With spin–orbit coupling a gap in r²SCAN+rVV10 is usually too narrow, so it needn't be nearer the real one than the gap without."], "caution": "Some of these results are doubtful; see the notes after them.", "values": {"electron_mass_mₑ": 0.41, "electron_masses_by_direction_mₑ": {"along b": 0.36, "along a": 0.41, "along c": 0.46}, "electron_density_of_states_mass_mₑ": 0.41, "effective_density_of_conduction_states_at_300_K_per_cm3": 6.6e+18, "conduction_bottom_at": "Γ", "distance_to_the_next_conduction_band_eV": 0.2, "hole_mass_mₑ": 0.82, "hole_masses_by_direction_mₑ": {"along b": 0.64, "along a": 0.67, "along c": 1.6}, "hole_density_of_states_mass_mₑ": 2.1, "effective_density_of_valence_states_at_300_K_per_cm3": 7.8e+19, "valence_top_at": "near k = (0.01, 0.4, 0.14)", "distance_to_the_next_valence_band_eV": 0.0}, "structure": {"cell": {"a": 12.956, "b": 8.725, "c": 6.951}, "sites": [["Tl", "4a", 0.1143, 0.1289, 0], ["Pb", "4a", 0.1277, 0.6164, 0.033], ["P", "4a", 0.1515, 0.3728, 0.4852], ["Se", "4a", 0.0495, 0.1702, 0.4887], ["Se", "4a", 0.061, 0.5887, 0.4621], ["Se", "4a", 0.2491, 0.3768, 0.7457], ["Se", "4a", 0.2398, 0.858, 0.7416]], "relaxed_in": "r²SCAN+rVV10", "starting_structure": "a guess, made by putting other elements into another crystal's structure, and relaxing or resizing it with learned potentials"}, "ground_state": {"method": "r²SCAN+rVV10", "program": "dft", "energy_above_hull_meV_per_atom": 0, "magnetic_order": "none"}, "notes_on_the_results": {"notes": ["HSE06 puts the valence top at Γ, so the holes' masses may differ from these.", "The remaining notes are on the crystal's structure and ground state.", "The ground state's band edges weren't searched for again with spin–orbit coupling, so its gap with that may be too wide.", "Spin–orbit coupling narrows the gap in r²SCAN+rVV10 little, if at all. In our tests on such compounds of Pb, Bi or Po, that gap was typically 20 to 30% narrower than HSE06's, which may itself be too wide."]}, "run_times": {"this_property": ["r²SCAN+rVV10 single point with band energies, 6 runs (28 atoms, 18 k-points): from 55 s (bands at 20 k-points) to 11 min (bands at 234 k-points) on 16 vCPUs, summing to 43 min.", "r²SCAN+rVV10 single point with band energies (28 atoms, 18 k-points, bands at 1 k-point): 93 s on 4 vCPUs (Intel Xeon).", "BoltzTraP2, band interpolation and Boltzmann transport (28 atoms, 11 bands, 580 irreducible k-points): 15 s on 4 vCPUs (AMD EPYC).", "Together these used 12 vCPU-hours."]}}